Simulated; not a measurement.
{"material": "P2₁/m MoTe₂(001) on F-43m GaAs(110)", "family": "metals on semiconductors and insulators", "design": {"substrate": "GaAs", "film": "MoTe2 P2_1/m", "fit": 1}, "method": "One abrupt interface between two stoichiometric slabs in vacuum, at 0 K, with the film strained to the substrate. Indices are on the axes of each space group's standard setting. Each crystal was relaxed beforehand in r²SCAN+rVV10 in VASP. The learned potential PET-MAD ranked its faces and endings, and with D3 chose the arrangement, and but for magnetic metals and some other magnets set the film's thinning and inner displacements and each slab's far face, which DFT holds as they are. r²SCAN+rVV10 in our DFT code (PAW, 480 eV, dipole correction) relaxed up to 6 Å on each side of the interface, and the same atoms of each slab alone, for up to three pairs of endings. The values are those of the pair with the highest work of separation less the cost of its two cuts, which is the potential's less what the bare slabs gain in DFT. Band edges are those of the unstrained bulk crystals in HSE06, plus any spin–orbit shift from r²SCAN in VASP, lined up by the atoms' potentials in each slab's middle, and followed to the interface along any field there.", "check_against_measurements": {"summary": "The barriers were compared with published measurements on 249 pairs, whatever face was measured and with a pair's two barriers related by its measured gap, and were 0.45 eV off for electrons and 0.53 for holes (root mean square), with the largest misses on wide gaps. Their differences between two substrates under one metal beat predicting none, though for electrons only narrowly without the gaps of over 5 eV, but those between two metals on one substrate didn't: they were 0.44 eV off against 0.38, though 70% of those measured at 0.2 eV or more had the right sign. The works were compared with those of 62 pairs, mostly from liquid drops on ceramics or glass and then raised by 28% (the median by which the solid metals' calculated surface energies exceed their liquids' measured surface tensions), and were 0.76 J/m² too high on average, most of all on nitrides, SiC and diamond, and their differences were worse than predicting none (1.04 against 0.54 J/m²). The dipole is unchecked. Where two metals' barriers were calculated to differ by 0.65 eV or more, the measured difference was typically a third of that, so a ranking of metals is the calculation's, and may not hold in real contacts. The 25 electron barriers that were calculated at 0.6 eV or less, with 1.5 eV or more for holes, were 0.5 eV too low on average. About a fifth of the library was added after this comparison: most of its magnets, ordered alloys and semimetals, every crystal of over 24 atoms, and those with Pr, Nd or a noble gas. Eleven electron barriers with those metals, seven of them Cr's, were then 0.77 eV off, or 0.43 without Cr on BN, which was 2.2 eV too low. Three more were stopped unfinished.", "properties": {"electron barrier": {"bar": "missed, with an error in a change of substrate of 0.63 eV, against a bar of 0.40 and 1.31 for predicting no change", "least_change_taken_as_resolved": "0.65 eV"}, "hole barrier": {"bar": "missed, with an error in a change of substrate of 0.80 eV, against a bar of 0.40 and 1.71 for predicting no change", "least_change_taken_as_resolved": "0.8 eV"}}, "failed": {"a barrier's change between two metals on one substrate": "an error of 0.44 eV, against a bar of 0.40 and 0.38 for predicting no change", "work of separation": "an error in a change of 1.04 J/m², against a bar of 0.45 and 0.54 for predicting no change"}}, "known_limit": "Against measurements of liquid metals on crystals with a gap, this method's works of separation did worse than predicting no change. They are those of ideal, clean faces, and can be many times the measured ones, above all on diamond, SiC and nitrides. Our DFT code often warns that a k-mesh, which is shifted off Γ, lacks the crystal's symmetry. For 107 bulk crystals with that warning, the HSE06 gaps were within 0.1 eV of VASP's. Its effect on the slabs is untested.", "warnings": ["Nothing tests how far the two crystals would react in time, or whether this interface could be grown. Other faces, endings or oxygen contents can give very different values."], "caution": "Some of these results are doubtful; see the notes after them.", "substrate": {"formula": "GaAs", "space_group": "F-43m", "lattice_lengths_A": [5.65, 5.65, 5.65], "face": "(110)", "cells_in_the_ending": 1, "outer_planes_before_relaxing": "GaAs, GaAs at 2.0 Å", "on_the_relaxed_bare_face": "each element's outermost atom lies at a depth of 0.0 Å for As and 0.7 Å for Ga", "hse06_gap_eV": 1.31, "r2scan_rvv10_gap_without_spin_orbit_coupling_eV": 1.02, "spin_orbit_coupling_included": true, "bare_ionisation_energy_eV": 5.17, "bare_electron_affinity_eV": 3.86}, "film": {"formula": "MoTe2", "space_group": "P2_1/m", "lattice_lengths_A": [6.331, 3.497, 14.167], "face": "(001)", "cells_in_the_ending": 1, "outer_planes_before_relaxing": "Te, Te at 0.6 Å, Mo₂ at 2.1 Å", "on_the_relaxed_bare_face": "each element's outermost atom lies at a depth of 0.0 Å for Te and 1.9 Å for Mo", "note": "The lattice lengths are the unstrained crystal's, and the bare levels the strained film's.", "bare_work_function_eV": 4.68}, "fit": "5 cells of MoTe₂(001) on 5 of GaAs(110), with [120] along [1-11], in 112.9 Å² and 180 atoms; the film is strained by +4.2% and −2.2% in the plane and −1.0% along its normal", "values": {"electron_barrier_eV": 0.85, "hole_barrier_eV": 0.45, "work_of_separation_J_per_m2": 0.23, "shortest_distance_across_A": 3.43, "interface_dipole_eV": -0.03}, "standard_errors": {"electron_barrier_eV": 0.01, "hole_barrier_eV": 0.01, "shortest_distance_across_A": 0.02}, "definitions": {"electron_barrier_eV": "The substrate's conduction edge less the Fermi level.", "hole_barrier_eV": "The Fermi level less the substrate's valence edge.", "work_of_separation_J_per_m2": "The energy to part the interface into two relaxed slabs, with the film still strained.", "shortest_distance_across_A": "The shortest distance between an atom of the substrate and one of the film.", "interface_dipole_eV": "How far joining raises the film's levels against the substrate's, from where a common vacuum level puts them.", "standard_errors": "Rough allowances for tied endings, a field in a slab, charge in r²SCAN's bands or a semimetal's gap on the k-mesh. They aren't statistical, and leave out the method's own error."}, "search": ["the learned potential PET-MAD, with D3's dispersion, relaxed 32 placings of 2 pairs of endings, and has a work of separation of 0.25 J/m² for this one", "GaAs ends, before relaxing and in one cell of its face, in GaAs, GaAs at 2.0 Å", "MoTe₂ ends, before relaxing and in one cell of its face, in Te, Te at 0.6 Å, Mo₂ at 2.1 Å"], "other_endings": ["in the same DFT with MoTe₂ ending in another arrangement of the same planes, which ranks 0.00 J/m² behind: electron barrier 0.88 eV, hole barrier 0.43 eV, dipole −0.02 eV and work of separation 0.23 J/m², with a bare work function of 4.71 eV for MoTe₂ and Te–As nearest across (its joined cell's furthest atom, of Ga, moved 0.59 Å)", "another pair of endings ties with the first, in this ranking or in the potential's alone, so its values could have come first"], "bonding": "shortest distance across 3.43 Å (Te–As, the film's atom first); contacts within 1.17 times their covalent radii and 0.7 Å of both atoms' shortest: none", "structure": {"cell_A": [[-7.99, 5.65, 0.0], [-3.995, -11.299, 0.0], [0.0, 0.0, 50.4]], "symbols": "Ga As Ga As Ga As Ga As Ga As Ga As Ga As Ga As Ga As Ga As Ga As Ga As Ga As Ga As Ga As Ga As Ga As Ga As Ga As Ga As Ga As Ga As Ga As Ga As Ga As Ga As Ga As Ga As Ga As Ga As Ga As Ga As Ga As Ga As Ga As Ga As Ga As Ga As Ga As Ga As Ga As Ga As Ga As Ga As Ga As Ga As Ga As Ga As Ga As Ga As Ga As Ga As Ga As Ga As Ga As Ga As Ga As Ga As Ga As Ga As Te Te Mo Mo Te Te Te Te Mo Mo Te Te Te Te Mo Mo Te Te Te Te Mo Mo Te Te Te Te Mo Mo Te Te Te Te Mo Mo Te Te Te Te Mo Mo Te Te Te Te Mo Mo Te Te Te Te Mo Mo Te Te Te Te Mo Mo Te Te", "substrate_atoms": 120, "positions_from_the_learned_potential_A": [[-6.0, -3.23, 7.64], [-8.0, -4.42, 6.97], [-7.99, -5.63, 9.13], [-6.0, -1.4, 9.23], [-5.99, -2.84, 11.22], [-7.99, -4.26, 11.19], [-7.99, -5.65, 13.2], [-5.99, -1.41, 13.2], [-5.99, -2.82, 15.2], [-7.99, -4.24, 15.2], [-7.99, -5.65, 17.2], [-5.99, -1.41, 17.2], [-5.99, -2.82, 19.2], [-7.99, -4.24, 19.2], [-7.99, -5.65, 21.19], [-5.99, -1.41, 21.19], [-5.99, -2.82, 23.19], [-7.99, -4.24, 23.19], [-7.98, -5.67, 25.17], [-5.98, -1.43, 25.21], [-5.98, -2.8, 27.27], [-7.98, -4.23, 27.16], [-8.0, -6.03, 28.77], [-5.99, -1.62, 29.45], [-6.0, 2.42, 7.64], [-8.0, 1.23, 6.97], [-7.99, 0.01, 9.13], [-9.99, -7.05, 9.23], [-5.99, 2.81, 11.22], [-7.99, 1.39, 11.19], [-7.99, 0.0, 13.2], [-9.99, -7.06, 13.2], [-5.99, 2.82, 15.2], [-7.99, 1.41, 15.2], [-7.99, 0.0, 17.2], [-5.99, 4.24, 17.2], [-5.99, 2.82, 19.2], [-7.99, 1.41, 19.2], [-7.99, -0.0, 21.19], [-5.99, 4.24, 21.19], [-5.99, 2.82, 23.19], [-7.99, 1.41, 23.19], [-7.98, -0.01, 25.18], [-5.99, 4.22, 25.2], [-6.0, 2.84, 27.26], [-7.99, 1.41, 27.19], [-7.98, -0.41, 28.78], [-6.02, 4.09, 29.39], [-2.0, -3.23, 7.64], [-4.0, -4.42, 6.97], [-4.0, -5.63, 9.13], [-2.0, -1.4, 9.23], [-2.0, -2.84, 11.22], [-4.0, -4.26, 11.19], [-3.99, -5.65, 13.2], [-2.0, -1.41, 13.2], [-2.0, -2.82, 15.2], [-3.99, -4.24, 15.2], [-3.99, -5.65, 17.2], [-2.0, -1.41, 17.2], [-2.0, -2.82, 19.2], [-3.99, -4.24, 19.2], [-3.99, -5.65, 21.19], [-2.0, -1.41, 21.19], [-2.0, -2.82, 23.19], [-3.99, -4.24, 23.19], [-4.0, -5.66, 25.18], [-2.0, -1.44, 25.21], [-1.99, -2.81, 27.27], [-3.99, -4.23, 27.19], [-4.0, -6.05, 28.77], [-1.96, -1.57, 29.41], [-6.0, -8.88, 7.64], [-4.0, 1.23, 6.97], [-4.0, 0.01, 9.13], [-6.0, -7.05, 9.23], [-5.99, -8.49, 11.22], [-4.0, 1.39, 11.19], [-3.99, 0.0, 13.2], [-5.99, -7.06, 13.2], [-5.99, -8.47, 15.2], [-3.99, 1.41, 15.2], [-3.99, 0.0, 17.2], [-5.99, -7.06, 17.2], [-5.99, -8.47, 19.2], [-3.99, 1.41, 19.2], [-3.99, 0.0, 21.19], [-5.99, -7.06, 21.19], [-5.99, -8.47, 23.19], [-3.99, 1.41, 23.19], [-3.99, -0.0, 25.19], [-5.99, -7.08, 25.21], [-6.01, -8.44, 27.29], [-4.0, 1.42, 27.21], [-4.0, -0.38, 28.83], [-6.0, -7.22, 29.46], [-9.99, -3.23, 7.64], [-4.0, -10.07, 6.97], [-4.0, -11.28, 9.13], [-9.99, -1.4, 9.23], [-9.99, -2.84, 11.22], [-4.0, -9.91, 11.19], [0.0, 0.0, 13.2], [-9.99, -1.41, 13.2], [-9.99, -2.82, 15.2], [-3.99, -9.89, 15.2], [0.0, 0.0, 17.2], [-9.99, -1.41, 17.2], [-9.99, -2.82, 19.2], [-3.99, -9.89, 19.2], [0.0, 0.0, 21.19], [-9.99, -1.41, 21.19], [-9.99, -2.82, 23.19], [-3.99, -9.89, 23.19], [-0.01, -0.02, 25.17], [-9.98, -1.42, 25.17], [-9.98, -2.82, 27.19], [-4.0, -9.85, 27.15], [-7.99, 5.3, 28.74], [-9.98, -1.65, 29.34], [-7.6, -0.38, 43.43], [-10.41, -2.63, 42.85], [-6.52, -1.91, 41.49], [-9.24, -0.59, 41.3], [-5.34, 0.13, 39.98], [-8.17, -2.13, 39.37], [-4.37, -1.38, 36.57], [-7.95, -0.28, 35.96], [-5.46, 0.14, 34.62], [-9.1, -2.38, 34.49], [-6.63, -1.93, 33.15], [-10.17, -0.76, 32.61], [-6.8, -3.77, 43.43], [-9.61, -6.02, 42.85], [-5.72, -5.3, 41.49], [-8.45, -3.98, 41.3], [-4.55, -3.26, 39.98], [-7.37, -5.52, 39.37], [-3.58, -4.78, 36.62], [-7.14, -3.68, 36.01], [-4.65, -3.27, 34.67], [-8.32, -5.67, 34.46], [-5.82, -5.29, 33.11], [-9.4, -4.18, 32.49], [-8.4, 3.01, 43.43], [-3.22, -4.89, 42.85], [-7.32, 1.48, 41.49], [-2.05, -2.85, 41.3], [-6.14, 3.52, 39.98], [-8.97, 1.26, 39.37], [-5.21, 1.99, 36.56], [-8.74, 3.15, 35.98], [-6.25, 3.54, 34.62], [-1.94, -4.51, 34.49], [-7.44, 1.51, 33.08], [-3.06, -3.06, 32.51], [-1.21, 0.75, 43.43], [-4.02, -1.5, 42.85], [-8.11, 4.87, 41.49], [-2.85, 0.54, 41.3], [-10.94, -4.39, 39.98], [-1.78, -1.0, 39.37], [-9.97, -5.93, 36.58], [-1.55, 0.83, 35.97], [-11.04, -4.41, 34.64], [-2.73, -1.19, 34.43], [-8.21, 4.88, 33.06], [-3.81, 0.35, 32.49], [-6.0, -7.16, 43.43], [-4.82, 1.89, 42.85], [-4.92, -8.69, 41.49], [-7.65, -7.37, 41.3], [-3.75, -6.65, 39.98], [-6.57, -8.91, 39.37], [-10.8, -2.54, 36.58], [-6.36, -7.06, 35.97], [-3.86, -6.62, 34.68], [-3.5, 2.16, 34.47], [-5.0, -8.69, 33.12], [-8.54, -7.56, 32.56]], "relaxed_positions_A": [[-6.0, -3.23, 7.64], [-8.0, -4.42, 6.97], [-7.99, -5.63, 9.13], [-6.0, -1.4, 9.23], [-5.99, -2.84, 11.22], [-7.99, -4.26, 11.19], [-7.99, -5.65, 13.2], [-5.99, -1.41, 13.2], [-5.99, -2.82, 15.2], [-7.99, -4.24, 15.2], [-7.99, -5.65, 17.2], [-5.99, -1.41, 17.2], [-5.99, -2.82, 19.2], [-7.99, -4.24, 19.2], [-7.99, -5.65, 21.19], [-5.99, -1.41, 21.19], [-5.99, -2.82, 23.19], [-7.99, -4.24, 23.19], [-7.99, -5.67, 25.17], [-5.99, -1.43, 25.21], [-5.99, -2.8, 27.27], [-7.98, -4.23, 27.16], [-8.0, -6.04, 28.76], [-5.99, -1.61, 29.44], [-6.0, 2.42, 7.64], [-8.0, 1.23, 6.97], [-7.99, 0.01, 9.13], [-9.99, -7.05, 9.23], [-5.99, 2.81, 11.22], [-7.99, 1.39, 11.19], [-7.99, 0.0, 13.2], [-9.99, -7.06, 13.2], [-5.99, 2.82, 15.2], [-7.99, 1.41, 15.2], [-7.99, 0.0, 17.2], [-5.99, 4.24, 17.2], [-5.99, 2.82, 19.2], [-7.99, 1.41, 19.2], [-7.99, 0.0, 21.19], [-5.99, 4.24, 21.19], [-5.99, 2.82, 23.19], [-7.99, 1.41, 23.19], [-7.98, -0.01, 25.17], [-6.0, 4.22, 25.2], [-6.0, 2.85, 27.25], [-7.99, 1.42, 27.18], [-7.98, -0.41, 28.77], [-6.02, 4.07, 29.39], [-2.0, -3.23, 7.64], [-4.0, -4.42, 6.97], [-4.0, -5.63, 9.13], [-2.0, -1.4, 9.23], [-2.0, -2.84, 11.22], [-4.0, -4.26, 11.19], [-3.99, -5.65, 13.2], [-2.0, -1.41, 13.2], [-2.0, -2.82, 15.2], [-3.99, -4.24, 15.2], [-3.99, -5.65, 17.2], [-2.0, -1.41, 17.2], [-2.0, -2.82, 19.2], [-3.99, -4.24, 19.2], [-3.99, -5.65, 21.19], [-2.0, -1.41, 21.19], [-2.0, -2.82, 23.19], [-3.99, -4.24, 23.19], [-4.0, -5.66, 25.18], [-2.0, -1.44, 25.21], [-2.0, -2.81, 27.27], [-4.0, -4.23, 27.18], [-4.01, -6.06, 28.76], [-1.97, -1.56, 29.39], [-6.0, -8.88, 7.64], [-4.0, 1.23, 6.97], [-4.0, 0.01, 9.13], [-6.0, -7.05, 9.23], [-5.99, -8.49, 11.22], [-4.0, 1.39, 11.19], [-3.99, 0.0, 13.2], [-5.99, -7.06, 13.2], [-5.99, -8.47, 15.2], [-3.99, 1.41, 15.2], [-3.99, 0.0, 17.2], [-5.99, -7.06, 17.2], [-5.99, -8.47, 19.2], [-3.99, 1.41, 19.2], [-3.99, 0.0, 21.19], [-5.99, -7.06, 21.19], [-5.99, -8.47, 23.19], [-3.99, 1.41, 23.19], [-3.99, -0.01, 25.18], [-5.99, -7.08, 25.21], [-6.0, -8.44, 27.28], [-4.0, 1.43, 27.19], [-4.0, -0.39, 28.79], [-6.01, -7.24, 29.45], [-9.99, -3.23, 7.64], [-4.0, -10.07, 6.97], [-4.0, -11.28, 9.13], [-9.99, -1.4, 9.23], [-9.99, -2.84, 11.22], [-4.0, -9.91, 11.19], [0.0, 0.0, 13.2], [-9.99, -1.41, 13.2], [-9.99, -2.82, 15.2], [-3.99, -9.89, 15.2], [0.0, 0.0, 17.2], [-9.99, -1.41, 17.2], [-9.99, -2.82, 19.2], [-3.99, -9.89, 19.2], [0.0, 0.0, 21.19], [-9.99, -1.41, 21.19], [-9.99, -2.82, 23.19], [-3.99, -9.89, 23.19], [-0.01, -0.02, 25.17], [-9.98, -1.42, 25.18], [-9.98, -2.81, 27.19], [-4.0, -9.85, 27.14], [-7.99, 5.29, 28.72], [-9.99, -1.64, 29.34], [-7.49, -0.36, 43.56], [-10.31, -2.61, 42.98], [-6.41, -1.89, 41.62], [-9.14, -0.58, 41.43], [-5.24, 0.14, 40.11], [-8.06, -2.11, 39.5], [-4.39, -1.39, 36.63], [-7.94, -0.29, 36.03], [-5.45, 0.14, 34.69], [-9.12, -2.3, 34.54], [-6.64, -1.88, 33.19], [-10.17, -0.73, 32.64], [-6.7, -3.75, 43.56], [-9.51, -6.0, 42.98], [-5.61, -5.28, 41.62], [-8.34, -3.96, 41.43], [-4.44, -3.25, 40.11], [-7.26, -5.5, 39.5], [-3.6, -4.8, 36.67], [-7.15, -3.69, 36.05], [-4.64, -3.28, 34.73], [-8.31, -5.7, 34.53], [-5.82, -5.26, 33.17], [-9.36, -4.15, 32.58], [-8.29, 3.03, 43.56], [-3.12, -4.87, 42.98], [-7.21, 1.5, 41.62], [-1.95, -2.84, 41.43], [-6.04, 3.53, 40.11], [-8.86, 1.28, 39.5], [-5.2, 1.98, 36.63], [-8.73, 3.12, 36.03], [-6.24, 3.53, 34.69], [-1.94, -4.51, 34.55], [-7.43, 1.53, 33.14], [-3.02, -3.05, 32.58], [-1.1, 0.77, 43.56], [-3.92, -1.48, 42.98], [-8.01, 4.88, 41.62], [-2.75, 0.55, 41.43], [-10.83, -4.38, 40.11], [-1.67, -0.98, 39.5], [-9.98, -5.93, 36.65], [-1.54, 0.82, 36.02], [-11.02, -4.41, 34.7], [-2.74, -1.17, 34.49], [-8.21, 4.91, 33.13], [-3.79, 0.37, 32.55], [-5.9, -7.14, 43.56], [-4.72, 1.91, 42.98], [-4.81, -8.67, 41.62], [-7.54, -7.35, 41.43], [-3.64, -6.64, 40.11], [-6.47, -8.89, 39.5], [-10.78, -2.55, 36.66], [-6.35, -7.09, 36.04], [-3.84, -6.66, 34.73], [-3.51, 2.19, 34.52], [-5.01, -8.65, 33.16], [-8.52, -7.55, 32.6]], "largest_force_eV_per_A": 0.061}, "notes_on_the_results": {"warnings": ["MoTe₂ has few states at its Fermi level, which its faces, strain or doping can therefore move, and it's calculated without spin–orbit coupling."]}, "run_times": ["structure search with the learned potential PET-MAD and D3 (180 atoms): 459 s on 16 vCPUs (AMD EPYC).", "r²SCAN+rVV10 potentials and edges of a bulk crystal in our DFT code (2 atoms): 9 s on 16 vCPUs (Intel Xeon).", "HSE06 band edges of a bulk crystal in our DFT code (2 atoms): 11 s on 16 vCPUs (Intel Xeon).", "r²SCAN+rVV10 relaxation of a slab in our DFT code, 5 runs (60 to 180 atoms): 79 to 1,685 s each on 16 vCPUs (Intel Xeon).", "r²SCAN+rVV10 single point of a slab in our DFT code, 3 runs (120 to 180 atoms): 190 to 1,017 s each on 60 vCPUs (AMD EPYC, Intel Xeon).", "r²SCAN+rVV10 single point of a slab in our DFT code, 2 runs (60 atoms): 96 to 137 s each on 16 vCPUs (Intel Xeon)."]}